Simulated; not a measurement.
{"material": "amorphous Si₉₄Ti₆ oxynitride with 33% N", "family": "silicate, aluminate and oxynitride glasses", "design": {"Al": 0, "Mg": 0, "Sr": 0, "La": 0, "Y": 0, "Sc": 0, "Ta": 0, "Ti": 6, "nitrogen": 33}, "nominal_atomic_percent": {"Si": 34.6, "Ti": 2.21, "O": 42.34, "N": 20.85}, "method": "One small cell of this glass, which a learned potential quenched from the melt. r²SCAN in the DFT code relaxed the atoms without spin, in a cell whose volume the potential had set, and HSE06 was run on the result. A gap lies between a cell's highest filled and lowest empty levels at Γ, so tail and defect states count. The formation energy is from the elements' crystals and O₂ and N₂ molecules, with no correction. The quench is many orders of magnitude faster than any real melt's, and the glass has no hydrogen or pores, so a deposited film may be denser or lighter. This composition may crystallise, unmix or lose nitrogen when it is really melted.", "check_against_measurements": "None of these values has been checked against measurements.", "atoms_in_the_cell": {"N": 18, "O": 35, "Si": 29, "Ti": 2}, "shows_crystalline_order": false, "formation_energy_ev_per_atom": -2.184, "r2scan_gap_ev": 2.391, "hse06_gap_ev": 3.51, "relaxation": {"converged": true, "steps": 7, "energy_change_ev": -0.115, "largest_force_left_ev_per_angstrom": 0.046}, "structure_from_the_learned_potential": {"cubic_cell_side_angstrom": 10.276, "positions_angstrom": {"N": [[9.673, 3.727, 5.913], [5.822, 6.086, 3.546], [9.925, 0.942, 6.752], [2.544, 4.868, 7.775], [2.193, 10.029, 7.875], [9.22, 8.043, 1.598], [7.437, 9.276, 7.159], [2.381, 7.656, 8.314], [3.892, 2.923, 6.943], [4.235, 7.102, 1.413], [1.282, 2.447, 7.753], [5.97, 1.035, 3.139], [1.672, 7.659, 2.185], [9.692, 5.371, 1.137], [8.448, 7.569, 9.587], [5.509, 0.614, 5.748], [4.894, 5.526, 6.372], [8.49, 0.215, 0.282]], "O": [[3.219, 2.993, 9.724], [7.004, 6.128, 1.371], [7.387, 2.659, 4.513], [1.909, 5.971, 10.137], [2.555, 1.011, 5.688], [6.729, 1.752, 9.16], [6.545, 6.889, 7.882], [2.116, 8.274, 5.67], [5.61, 0.454, 0.785], [6.383, 9.211, 9.394], [2.803, 9.212, 0.26], [7.37, 5.298, 5.561], [6.126, 7.893, 5.337], [0.332, 4.73, 3.542], [4.357, 2.651, 4.401], [0.386, 6.231, 5.779], [2.254, 4.488, 5.212], [9.463, 2.699, 2.094], [5.764, 3.663, 2.233], [4.451, 5.965, 9.12], [8.087, 4.607, 3.156], [10.19, 8.142, 4.101], [3.868, 9.554, 2.534], [8.968, 3.069, 8.558], [9.859, 8.662, 6.489], [7.232, 2.943, 6.821], [2.139, 4.123, 1.679], [0.37, 9.241, 9.751], [6.328, 8.652, 2.394], [1.309, 1.782, 0.674], [4.493, 8.802, 6.992], [3.711, 2.103, 1.895], [6.482, 4.407, 8.727], [0.265, 10.135, 2.393], [8.046, 0.128, 4.941]], "Si": [[8.59, 6.65, 0.83], [8.821, 9.926, 6.342], [0.542, 7.803, 5.526], [4.937, 2.394, 2.891], [5.415, 10.01, 2.22], [2.594, 2.749, 0.937], [6.632, 4.946, 2.608], [7.942, 3.764, 5.59], [7.318, 3.045, 8.415], [4.08, 1.711, 5.741], [5.893, 9.249, 6.277], [1.437, 0.93, 6.952], [9.487, 4.274, 2.424], [0.249, 8.503, 2.583], [6.783, 1.137, 4.633], [5.593, 5.612, 8.041], [6.843, 0.374, 10.032], [9.93, 2.631, 7.283], [9.189, 8.928, 0.119], [7.265, 8.181, 8.498], [1.889, 9.039, 9.243], [2.848, 6.126, 8.843], [3.159, 8.345, 1.613], [3.461, 4.541, 6.347], [2.899, 8.676, 7.052], [0.621, 4.752, 5.169], [5.616, 7.19, 2.231], [6.039, 6.254, 5.242], [2.718, 3.213, 8.208]], "Ti": [[9.991, 1.167, 1.274], [1.371, 5.779, 1.52]]}}, "structure_relaxed_by_dft": {"cubic_cell_side_angstrom": 10.276, "positions_angstrom": {"N": [[9.671, 3.732, 5.958], [5.824, 6.075, 3.552], [9.922, 0.937, 6.764], [2.539, 4.869, 7.762], [2.169, 10.022, 7.892], [9.213, 8.057, 1.602], [7.441, 9.282, 7.156], [2.404, 7.662, 8.329], [3.881, 2.921, 6.934], [4.199, 7.085, 1.46], [1.281, 2.436, 7.769], [5.972, 1.045, 3.135], [1.666, 7.675, 2.161], [9.723, 5.404, 1.174], [8.443, 7.591, 9.601], [5.518, 0.617, 5.734], [4.891, 5.53, 6.371], [8.486, 0.231, 0.253]], "O": [[3.213, 3.027, 9.726], [6.996, 6.139, 1.377], [7.385, 2.672, 4.499], [1.895, 5.956, 10.104], [2.561, 0.985, 5.712], [6.688, 1.726, 9.129], [6.556, 6.876, 7.882], [2.122, 8.265, 5.68], [5.604, 0.447, 0.779], [6.369, 9.187, 9.395], [2.83, 9.226, 0.262], [7.366, 5.285, 5.56], [6.125, 7.895, 5.339], [0.323, 4.724, 3.576], [4.348, 2.654, 4.401], [0.403, 6.235, 5.776], [2.259, 4.477, 5.206], [9.494, 2.697, 2.086], [5.753, 3.674, 2.243], [4.457, 5.969, 9.109], [8.1, 4.594, 3.129], [10.201, 8.179, 4.101], [3.877, 9.564, 2.538], [8.949, 3.023, 8.593], [9.865, 8.669, 6.487], [7.236, 2.897, 6.811], [2.084, 4.098, 1.677], [0.372, 9.225, 9.784], [6.317, 8.65, 2.403], [1.325, 1.756, 0.63], [4.488, 8.831, 6.984], [3.712, 2.105, 1.886], [6.489, 4.392, 8.706], [0.264, 10.158, 2.365], [8.054, 0.137, 4.935]], "Si": [[8.6, 6.666, 0.832], [8.824, 9.929, 6.336], [0.553, 7.813, 5.523], [4.936, 2.402, 2.89], [5.411, 10.014, 2.218], [2.586, 2.75, 0.925], [6.642, 4.949, 2.613], [7.941, 3.752, 5.607], [7.308, 3.018, 8.407], [4.072, 1.693, 5.735], [5.89, 9.259, 6.276], [1.426, 0.923, 6.965], [9.518, 4.276, 2.434], [0.248, 8.518, 2.576], [6.795, 1.141, 4.624], [5.591, 5.6, 8.033], [6.826, 0.357, 10.015], [9.929, 2.62, 7.312], [9.182, 8.943, 0.133], [7.27, 8.175, 8.496], [1.889, 9.032, 9.263], [2.859, 6.129, 8.823], [3.159, 8.364, 1.626], [3.462, 4.53, 6.34], [2.891, 8.684, 7.062], [0.626, 4.745, 5.194], [5.606, 7.195, 2.236], [6.037, 6.257, 5.24], [2.712, 3.221, 8.203]], "Ti": [[10.004, 1.182, 1.243], [1.416, 5.809, 1.484]]}}, "run_times": ["a learned potential's quench at 7 K/ps in LAMMPS, 4 melts to a run, 4 runs (402 atoms): 3,891 to 4,001 s each on 4 vCPUs (AMD EPYC).", "a learned potential's quench of 6 small cells in LAMMPS (79 atoms): 205 s on 4 vCPUs (AMD EPYC).", "r²SCAN relaxation, 6 runs (76 to 84 atoms): 28 to 58 s each on 16 vCPUs (Intel Xeon).", "r²SCAN single point, 6 runs (76 to 84 atoms): 8 to 17 s each on 16 vCPUs (Intel Xeon).", "HSE06 single point, 6 runs (76 to 84 atoms): 18 to 40 s each on 16 vCPUs (Intel Xeon)."]}